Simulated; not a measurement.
{"formula": "BaB5O7F3", "space_group": "Cmc2_1", "property": "Bader charges", "method": {"name": "r²SCAN, with Bader's analysis of the density", "program": "our DFT code", "known_error": "In our tests on over 100 crystals, our DFT code's and VASP's mean charges of an element differed by 0.01 e in the median, and by about 0.3 e at most, in perchlorates, where our DFT code's match a calculation with all the electrons."}, "notes": ["A Bader charge is not an oxidation state: in a salt it's usually smaller, and in an alloy it also counts how the atoms share the space.", "Our own script averages the atoms' charges, and gives any maximum of the density on a bond between two like atoms of a non-metal or metalloid to those atoms.", "The remaining notes are on the crystal's structure and ground state.", "The gap in r²SCAN is typically 20 to 30% too narrow, by our tests."], "values": {"mean_charges_e": {"Ba": 1.73, "B": 2.45, "O": -1.63, "F": -0.86}, "mean_basin_volumes_Å3": {"Ba": 23.1, "B": 1.3, "O": 15.4, "F": 16.2}}, "structure": {"cell": {"a": 10.194, "b": 9.026, "c": 8.27}, "sites": [["Ba", "4a", 0, 0.2527, 0], ["B", "4a", 0, 0.327, 0.3905], ["B", "8b", 0.1356, 0.1524, 0.5814], ["B", "8b", 0.2294, 0.2633, 0.3262], ["O", "4a", 0, 0.1995, 0.5112], ["O", "8b", 0.1129, 0.3245, 0.2845], ["O", "8b", 0.1579, 0.2224, 0.7368], ["O", "8b", 0.2388, 0.1867, 0.4683], ["F", "4a", 0, 0.4579, 0.4841], ["F", "8b", 0.1301, -0.0032, 0.6017]], "relaxed_in": "r²SCAN", "starting_structure": "a guess, made by putting other elements into another crystal's structure, and relaxing or resizing it with learned potentials"}, "ground_state": {"method": "r²SCAN", "program": "our DFT code", "energy_above_hull_meV_per_atom": 2, "magnetic_order": "none"}, "notes_on_the_results": {"notes": ["The basins leave out 2% of the cell, where the density is under 0.001 electrons per bohr³."]}, "run_times": {"this_property": ["Our DFT code, r²SCAN single point with Bader charges (32 atoms, 108 k-points): 25 s on 16 vCPUs (AMD EPYC)."]}}